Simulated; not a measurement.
{"series": "Single impacts of Cl at 25 eV on bare monoclinic HfO₂(-111), along the normal", "what_changes": "the aim", "about": "These values are gathered from the members' own records, and the series may have further members that aren't given here. A pair of members is compared in the methods that have both. The methods disagree on it if two put it in opposite orders, each by more than any stated margin, and it's otherwise too close to tell if one is within that margin. Signs are counted likewise. A percentage is null where the mean size is within the margin. Agreement between methods doesn't show that they're right.", "quantities": [{"quantity": "the share of its energy that the projectile takes away, in %", "methods_and_checks": ["Each value is from one trajectory of a neutral atom into a slab at rest, by Born–Oppenheimer dynamics in VASP in the functional that is named. It hasn't been checked against measurements. The periodic cells are small, which can change what leaves and the damage. Such cells were tested against much larger ones with Ar, on a learned potential. Where either cell lost an atom off its top, both lost as many in about 70%. The counts of broken bonds differed by 28% of their mean. Bonds are judged by distance."], "members": [{"member": "a point 0.1 Å from the highest Hf atom", "note": "In r²SCAN: The Cl is reflected, and keeps 10.21 eV (40.8% of its energy). Nothing else leaves within 539 fs. No bond is left broken or new. Its own record lists a doubt.", "r²SCAN": 40.8}, {"member": "point 1 of an evenly scattered sequence", "note": "In r²SCAN: The Cl stays, and once relaxed lies 0.3 Å above the host's top, bonded to 3 Hf (2.57 to 2.88 Å). Nothing leaves within 243 fs. Once relaxed, atoms of the slab that have moved by over 1 Å: 2 O (the deepest began 1.2 Å beneath the host's top), of which 1 took a like atom's place. The furthest move is 2.70 Å. Bonds between its remaining atoms that are broken: 3 Hf–O. New ones: 2 Hf–O (2.21 to 2.22 Å).", "r²SCAN": 0.0}]}, {"quantity": "the projectile's greatest depth beneath the host's highest atom, in Å", "methods_and_checks": ["Each value is from one trajectory of a neutral atom into a slab at rest, by Born–Oppenheimer dynamics in VASP in the functional that is named. It hasn't been checked against measurements."], "members": [{"member": "a point 0.1 Å from the highest Hf atom", "note": "Its own record lists a doubt.", "r²SCAN": -0.56}, {"member": "point 1 of an evenly scattered sequence", "r²SCAN": 0.94}]}, {"quantity": "the greatest kinetic energy of any of the slab's atoms, in eV", "methods_and_checks": ["Each value is from one trajectory of a neutral atom into a slab at rest, by Born–Oppenheimer dynamics in VASP in the functional that is named. It hasn't been checked against measurements."], "members": [{"member": "a point 0.1 Å from the highest Hf atom", "note": "Its own record lists a doubt.", "r²SCAN": 11.72}, {"member": "point 1 of an evenly scattered sequence", "r²SCAN": 8.44}]}, {"quantity": "the potential energy at the step with the greatest force on the projectile, in eV", "methods_and_checks": ["Single points in VASP on structures from one r²SCAN trajectory for each member, counted from the slab at rest and the projectile far away. All the methods share those structures, and what an impact leaves is partly chance, so their agreement doesn't make a jump between members a trend. No such energy has been checked against a measurement."], "members": [{"member": "a point 0.1 Å from the highest Hf atom", "note": "Its own record lists a doubt.", "r²SCAN": 20.63, "r²SCAN+rVV10": 20.46, "PBEsol": 19.74, "RPBE": 21.34}, {"member": "point 1 of an evenly scattered sequence", "r²SCAN": 12.62, "r²SCAN+rVV10": 12.38, "PBEsol": 11.6, "RPBE": 13.47}], "agreement": {"margin": 0.2, "all methods": {"on_each_member's_sign": {"agree": 2, "disagree": 0}, "on_each_pair's_order": {"agree": 1, "disagree": 0}}, "r²SCAN+rVV10 against r²SCAN": {"on_each_member's_sign": {"agree": 2, "disagree": 0}, "on_each_pair's_order": {"agree": 1, "disagree": 0}, "mean_difference": -0.205, "mean_absolute_difference_as_percent_of_the_mean_size": 1.2, "mean_absolute_difference_in_changes_between_members_as_percent_of_their_mean_size": 0.9}, "PBEsol against r²SCAN": {"on_each_member's_sign": {"agree": 2, "disagree": 0}, "on_each_pair's_order": {"agree": 1, "disagree": 0}, "mean_difference": -0.955, "mean_absolute_difference_as_percent_of_the_mean_size": 5.7, "mean_absolute_difference_in_changes_between_members_as_percent_of_their_mean_size": 1.6}, "RPBE against r²SCAN": {"on_each_member's_sign": {"agree": 2, "disagree": 0}, "on_each_pair's_order": {"agree": 1, "disagree": 0}, "mean_difference": 0.78, "mean_absolute_difference_as_percent_of_the_mean_size": 4.7, "mean_absolute_difference_in_changes_between_members_as_percent_of_their_mean_size": 1.7}}}]}